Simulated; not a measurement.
{"material": "I-42m Zr₃GeO₈(001) on Fm-3m SrSe(100)", "family": "junctions of semiconductors and insulators", "design": {"substrate": "SrSe", "film": "Zr3GeO8", "fit": 1}, "method": "One abrupt interface between two stoichiometric slabs in vacuum, at 0 K, with the film strained to the substrate. Indices are on the axes of each space group's standard setting. Each crystal was relaxed beforehand in r²SCAN+rVV10 in VASP. The learned potential PET-MAD ranked its faces and endings, and with D3 chose the arrangement, and but for magnetic metals and some other magnets set the film's thinning and inner displacements and each slab's far face, which DFT holds as they are. r²SCAN+rVV10 in our DFT code (PAW, 480 eV, dipole correction) relaxed up to 6 Å on each side of the interface, and the same atoms of each slab alone, for up to three pairs of endings. The values are those of the pair with the highest work of separation less the cost of its two cuts, which is the potential's less what the bare slabs gain in DFT. Band edges are those of the unstrained bulk crystals in HSE06, plus any spin–orbit shift from r²SCAN in VASP, lined up by the atoms' potentials in each slab's middle, and followed to the interface along any field there.", "check_against_measurements": {"summary": "The valence offsets were compared with published measurements on 103 pairs, whatever face was measured, and the conduction offsets on 40, many of them derived from measured gaps. They were 0.91 and 0.93 eV off (root mean square). Half of the valence offsets were within 0.38 eV, but 19 missed by over 1 eV, and the worst by 3.9 eV. Sorted afterwards, those with a face that is said to be made neutral by a partly filled plane, or with a warning of a field, did no better than predicting no change, and those with a gap of over 6 eV were about 1.2 eV off. The work and the dipole are unchecked. About a fifth of the library was added after this comparison: most of its magnets, ordered alloys and semimetals, every crystal of over 24 atoms, and those with Pr, Nd or a noble gas.", "properties": {"valence offset": {"bar": "missed, with a mean error in a change of 0.92 eV, against a bar of 0.35 and 1.76 for predicting no change", "least_change_taken_as_resolved": "0.95 eV"}, "conduction offset": {"bar": "missed, with a mean error in a change of 0.70 eV, against a bar of 0.35 and 1.42 for predicting no change", "least_change_taken_as_resolved": "0.95 eV"}}}, "known_limit": "Our DFT code often warns that a k-mesh, which is shifted off Γ, lacks the crystal's symmetry. For 107 bulk crystals with that warning, the HSE06 gaps were within 0.1 eV of VASP's. Its effect on the slabs is untested.", "warnings": ["Nothing tests how far the two crystals would react in time, or whether this interface could be grown. Other faces, endings or oxygen contents can give very different values."], "substrate": {"formula": "SrSe", "space_group": "Fm-3m", "lattice_lengths_A": [6.251, 6.251, 6.251], "face": "(100)", "cells_in_the_ending": 1, "outer_planes_before_relaxing": "SrSe, SrSe at 3.1 Å", "on_the_relaxed_bare_face": "each element's outermost atom lies at a depth of 0.0 Å for Se and 0.1 Å for Sr", "hse06_gap_eV": 2.94, "r2scan_rvv10_gap_without_spin_orbit_coupling_eV": 2.6, "spin_orbit_coupling_included": true, "bare_ionisation_energy_eV": 4.91, "bare_electron_affinity_eV": 1.97}, "film": {"formula": "Zr3GeO8", "space_group": "I-42m", "lattice_lengths_A": [5.009, 5.009, 10.454], "face": "(001)", "cells_in_the_ending": 1, "outer_planes_before_relaxing": "O₂, Zr₂ at 1.0 Å, O₂ at 1.9 Å, O₂ at 2.6 Å", "on_the_relaxed_bare_face": "each element's outermost atom lies at a depth of 0.0 Å for O, 1.0 Å for Zr and 3.7 Å for Ge", "note": "The lattice lengths are the unstrained crystal's, and the bare levels the strained film's.", "hse06_gap_eV": 5.72, "r2scan_rvv10_gap_without_spin_orbit_coupling_eV": 4.58, "spin_orbit_coupling_included": true, "bare_ionisation_energy_eV": 8.74, "bare_electron_affinity_eV": 3.02}, "fit": "4 cells of Zr₃GeO₈(001) on 5 of SrSe(100), with [100] along [01-3], in 97.7 Å² and 252 atoms; the film is strained by −1.3% and −1.3% in the plane and +1.1% along its normal", "values": {"valence_offset_eV": -3.01, "conduction_offset_eV": -0.24, "work_of_separation_J_per_m2": 0.55, "shortest_distance_across_A": 2.52, "interface_dipole_eV": 0.82, "alignment": "staggered (type II), with the lower conduction edge in Zr₃GeO₈ and the higher valence edge in SrSe"}, "standard_errors": {}, "definitions": {"valence_offset_eV": "The film's valence edge less the substrate's.", "conduction_offset_eV": "The film's conduction edge less the substrate's.", "work_of_separation_J_per_m2": "The energy to part the interface into two relaxed slabs, with the film still strained.", "shortest_distance_across_A": "The shortest distance between an atom of the substrate and one of the film.", "interface_dipole_eV": "How far joining raises the film's levels against the substrate's, from where a common vacuum level puts them."}, "search": ["the learned potential PET-MAD, with D3's dispersion, relaxed 32 placings of 2 pairs of endings, and has a work of separation of 0.68 J/m² for this one", "SrSe ends, before relaxing and in one cell of its face, in SrSe, SrSe at 3.1 Å", "Zr₃GeO₈ ends, before relaxing and in one cell of its face, in O₂, Zr₂ at 1.0 Å, O₂ at 1.9 Å, O₂ at 2.6 Å"], "other_endings": ["in the same DFT with Zr₃GeO₈ ending in O₂, ZrGe at 0.9 Å, O₂ at 1.9 Å, O₂ at 2.6 Å, which ranks 0.05 J/m² behind: valence offset −3.06 eV, conduction offset −0.28 eV, dipole +0.68 eV and work of separation 0.52 J/m², with a bare ionisation energy of 8.65 eV for Zr₃GeO₈ and Ge–Se nearest across (its joined cell's furthest atom, of Ge, moved 0.86 Å)"], "bonding": "shortest distance across 2.52 Å (O–Sr, the film's atom first); contacts within 1.17 times their covalent radii and 0.7 Å of both atoms' shortest: O–Sr 6.1 per nm² at 2.52–2.76 Å, Zr–Se 3.1 per nm² at 2.91–3.31 Å", "structure": {"cell_A": [[4.42, 8.84, 0.0], [-8.84, 4.42, 0.0], [0.0, 0.0, 51.84]], "symbols": "Sr Se Sr Se Sr Se Sr Se Sr Se Sr Se Sr Se Sr Se Sr Se Sr Se Sr Se Sr Se Sr Se Sr Se Sr Se Sr Se Sr Se Sr Se Sr Se Sr Se Sr Se Sr Se Sr Se Sr Se Sr Se Sr Se Sr Se Sr Se Sr Se Sr Se O O Zr Ge O O O O Zr Zr O O O O Zr Ge O O O O Zr Zr O O O O Zr Ge O O O O Zr Zr O O O O Zr Ge O O O O Zr Zr O O O O Zr Ge O O O O Zr Zr O O O O Zr Ge O O O O Zr Zr O O O O Zr Ge O O O O Zr Zr O O O O Zr Ge O O O O Zr Zr O O O O Zr Ge O O O O Zr Zr O O O O Zr Ge O O O O Zr Zr O O O O Zr Ge O O O O Zr Zr O O O O Zr Ge O O O O Zr Zr O O O O Zr Ge O O O O Zr Zr O O O O Zr Ge O O O O Zr Zr O O O O Zr Ge O O O O Zr Zr O O O O Zr Ge O O O O Zr Zr O O", "substrate_atoms": 60, "positions_from_the_learned_potential_A": [[-2.21, 6.63, 6.8], [-4.42, 4.42, 6.72], [-4.42, 4.43, 9.84], [-2.21, 6.63, 9.86], [-2.21, 6.63, 12.97], [-4.42, 4.42, 12.97], [-4.42, 4.42, 16.1], [-2.21, 6.63, 16.1], [-2.17, 6.63, 19.26], [-4.39, 4.41, 19.2], [-4.49, 4.57, 22.34], [-2.12, 6.63, 22.32], [-2.21, 11.05, 6.8], [-4.42, 8.84, 6.72], [-4.42, 8.85, 9.84], [-2.21, 11.05, 9.86], [-2.21, 11.05, 12.97], [-4.42, 8.84, 12.97], [-4.42, 8.84, 16.1], [-2.21, 11.05, 16.1], [-2.2, 11.05, 19.28], [-4.39, 8.85, 19.14], [-4.4, 8.87, 22.25], [-2.23, 11.05, 22.35], [-6.63, 6.63, 6.8], [0.0, 0.0, 6.72], [-8.84, 4.43, 9.84], [-6.63, 6.63, 9.86], [-6.63, 6.63, 12.97], [0.0, 0.0, 12.97], [0.0, 0.0, 16.1], [-6.63, 6.63, 16.1], [-6.63, 6.63, 19.16], [4.39, 8.84, 19.2], [-4.42, 13.21, 22.38], [-6.61, 6.66, 22.06], [2.21, 6.63, 6.8], [0.0, 4.42, 6.72], [0.0, 4.43, 9.84], [2.21, 6.63, 9.86], [2.21, 6.63, 12.97], [0.0, 4.42, 12.97], [0.0, 4.42, 16.1], [2.21, 6.63, 16.1], [2.19, 6.62, 19.27], [-0.03, 4.4, 19.21], [0.14, 4.38, 22.46], [2.21, 6.6, 22.28], [-2.21, 2.21, 6.8], [0.0, 8.84, 6.72], [0.0, 8.85, 9.84], [-2.21, 2.21, 9.86], [-2.21, 2.21, 12.97], [0.0, 8.84, 12.97], [0.0, 8.84, 16.1], [-2.21, 2.21, 16.1], [-2.23, 2.2, 19.32], [0.01, 8.85, 19.22], [-0.05, 8.79, 22.51], [-2.32, 2.13, 22.63], [-2.1, 8.21, 45.12], [-5.2, 7.18, 45.12], [-6.96, 6.59, 44.17], [-3.65, 7.69, 44.39], [-3.17, 6.26, 43.42], [-4.13, 9.12, 43.41], [-5.68, 7.01, 42.49], [-1.62, 8.37, 42.49], [-5.85, 8.8, 41.58], [-4.75, 5.48, 41.58], [-3.21, 6.39, 40.63], [-4.07, 8.99, 40.63], [-5.53, 7.06, 39.87], [-1.74, 8.31, 39.87], [-3.64, 7.69, 38.93], [-6.95, 6.58, 38.93], [-4.26, 9.59, 37.98], [-3.01, 5.79, 37.98], [-2.33, 8.12, 37.25], [-4.95, 7.25, 37.25], [-4.74, 5.48, 36.29], [-5.85, 8.79, 36.29], [-4.31, 9.69, 35.32], [-2.97, 5.68, 35.32], [-2.22, 8.17, 34.59], [-5.06, 7.21, 34.59], [-6.95, 6.58, 33.64], [-3.64, 7.69, 33.65], [-3.16, 6.27, 32.7], [-4.12, 9.11, 32.7], [-5.64, 7.02, 31.97], [-1.63, 8.36, 31.97], [-5.85, 8.79, 31.0], [-4.74, 5.48, 31.0], [-3.19, 6.3, 29.97], [-4.04, 8.95, 30.02], [-5.5, 7.02, 29.29], [-1.74, 8.18, 29.23], [-3.61, 7.63, 28.3], [-6.95, 6.58, 28.42], [-4.29, 9.51, 27.45], [-3.09, 5.7, 27.32], [-2.32, 7.92, 26.37], [-5.06, 7.2, 26.65], [-5.13, 5.34, 25.84], [-5.67, 8.89, 25.77], [-4.07, 9.36, 24.69], [-3.69, 5.59, 24.58], [-4.31, 3.79, 45.12], [-2.99, 11.6, 45.12], [-4.75, 11.01, 44.17], [-5.86, 3.27, 44.39], [-0.96, 10.68, 43.42], [-6.34, 4.7, 43.41], [-3.47, 11.43, 42.49], [-3.83, 3.95, 42.49], [-8.06, 4.38, 41.58], [-2.54, 9.9, 41.58], [-1.0, 10.81, 40.63], [-6.28, 4.57, 40.63], [-3.32, 11.48, 39.87], [-3.95, 3.89, 39.87], [-5.85, 3.27, 38.93], [-4.74, 11.0, 38.93], [-6.47, 5.17, 37.98], [-0.8, 10.21, 37.98], [-4.54, 3.7, 37.25], [-2.74, 11.67, 37.25], [-2.53, 9.9, 36.29], [-8.06, 4.37, 36.29], [-6.52, 5.27, 35.32], [-0.76, 10.1, 35.32], [-4.43, 3.75, 34.59], [-2.85, 11.63, 34.59], [-4.74, 11.0, 33.64], [-5.85, 3.27, 33.65], [-0.95, 10.69, 32.7], [-6.33, 4.69, 32.7], [-3.43, 11.44, 31.97], [-3.84, 3.94, 31.97], [-8.06, 4.37, 31.0], [-2.53, 9.9, 31.0], [-0.99, 10.73, 30.01], [-6.27, 4.53, 30.04], [-3.3, 11.44, 29.28], [-3.98, 3.84, 29.23], [-5.85, 3.15, 28.34], [-4.73, 10.97, 28.37], [-6.57, 5.08, 27.51], [-1.01, 10.07, 27.46], [-4.55, 3.51, 26.51], [-2.75, 11.52, 26.55], [-2.2, 9.82, 25.62], [-8.26, 4.25, 25.88], [-6.74, 4.91, 24.74], [-0.37, 10.12, 24.78], [2.32, 6.0, 45.12], [-0.78, 4.97, 45.12], [-2.54, 4.38, 44.17], [0.77, 5.48, 44.39], [1.25, 4.05, 43.42], [0.29, 6.91, 43.41], [-1.26, 4.8, 42.49], [2.8, 6.16, 42.49], [-1.43, 6.59, 41.58], [-0.33, 3.27, 41.58], [1.21, 4.18, 40.63], [0.35, 6.78, 40.63], [-1.11, 4.85, 39.87], [2.68, 6.1, 39.87], [0.78, 5.48, 38.93], [-2.53, 4.37, 38.93], [0.16, 7.38, 37.98], [1.41, 3.58, 37.98], [2.09, 5.91, 37.25], [-0.53, 5.04, 37.25], [-0.32, 3.27, 36.29], [-1.43, 6.58, 36.29], [0.11, 7.48, 35.32], [1.45, 3.47, 35.32], [2.2, 5.96, 34.59], [-0.64, 5.0, 34.59], [-2.53, 4.37, 33.64], [0.78, 5.48, 33.65], [1.26, 4.06, 32.7], [0.3, 6.9, 32.7], [-1.22, 4.81, 31.97], [2.79, 6.15, 31.97], [-1.43, 6.58, 31.0], [-0.32, 3.27, 31.0], [1.22, 4.19, 30.05], [0.34, 6.84, 30.02], [-1.09, 4.88, 29.29], [2.69, 6.11, 29.3], [0.79, 5.58, 28.38], [-2.53, 4.39, 28.38], [0.48, 7.53, 27.5], [1.45, 3.64, 27.52], [2.19, 6.01, 26.57], [-0.48, 5.29, 26.74], [-0.06, 3.48, 25.98], [-1.81, 6.19, 25.36], [-0.07, 7.19, 24.74], [1.47, 3.9, 24.76], [0.11, 1.58, 45.12], [1.43, 9.39, 45.12], [-0.33, 8.8, 44.17], [-1.44, 1.06, 44.39], [3.46, 8.47, 43.42], [-1.92, 2.49, 43.41], [0.95, 9.22, 42.49], [0.59, 1.74, 42.49], [-3.64, 2.17, 41.58], [1.88, 7.69, 41.58], [3.42, 8.6, 40.63], [-1.86, 2.36, 40.63], [1.1, 9.27, 39.87], [0.47, 1.68, 39.87], [-1.43, 1.06, 38.93], [-0.32, 8.79, 38.93], [-2.05, 2.96, 37.98], [3.62, 8.0, 37.98], [-0.12, 1.49, 37.25], [1.68, 9.46, 37.25], [1.89, 7.69, 36.29], [-3.64, 2.16, 36.29], [-2.1, 3.06, 35.32], [3.66, 7.89, 35.32], [-0.01, 1.54, 34.59], [1.57, 9.42, 34.59], [-0.32, 8.79, 33.64], [-1.43, 1.06, 33.65], [3.47, 8.48, 32.7], [-1.91, 2.48, 32.7], [0.99, 9.23, 31.97], [0.58, 1.73, 31.97], [-3.64, 2.16, 31.0], [1.89, 7.69, 31.0], [3.42, 8.62, 30.03], [-1.87, 2.42, 30.0], [1.1, 9.39, 29.28], [0.44, 1.71, 29.3], [-1.44, 1.09, 28.35], [-0.31, 8.79, 28.42], [-1.99, 3.02, 27.39], [3.67, 8.03, 27.5], [-0.1, 1.57, 26.62], [1.75, 9.62, 26.47], [1.62, 7.7, 25.67], [-3.23, 2.4, 25.47], [-1.67, 3.96, 24.9], [3.47, 8.2, 24.73]], "relaxed_positions_A": [[-2.21, 6.63, 6.8], [-4.42, 4.42, 6.72], [-4.42, 4.43, 9.84], [-2.21, 6.63, 9.86], [-2.21, 6.63, 12.97], [-4.42, 4.42, 12.97], [-4.42, 4.42, 16.1], [-2.21, 6.63, 16.1], [-2.18, 6.63, 19.21], [-4.39, 4.4, 19.22], [-4.47, 4.57, 22.3], [-2.11, 6.62, 22.32], [-2.21, 11.05, 6.8], [-4.42, 8.84, 6.72], [-4.42, 8.85, 9.84], [-2.21, 11.05, 9.86], [-2.21, 11.05, 12.97], [-4.42, 8.84, 12.97], [-4.42, 8.84, 16.1], [-2.21, 11.05, 16.1], [-2.2, 11.06, 19.26], [-4.38, 8.85, 19.16], [-4.39, 8.86, 22.22], [-2.23, 11.05, 22.47], [-6.63, 6.63, 6.8], [0.0, 0.0, 6.72], [-8.84, 4.43, 9.84], [-6.63, 6.63, 9.86], [-6.63, 6.63, 12.97], [0.0, 0.0, 12.97], [0.0, 0.0, 16.1], [-6.63, 6.63, 16.1], [-6.63, 6.63, 19.15], [4.4, 8.83, 19.24], [-4.41, 13.22, 22.37], [-6.59, 6.67, 22.08], [2.21, 6.63, 6.8], [0.0, 4.42, 6.72], [0.0, 4.43, 9.84], [2.21, 6.63, 9.86], [2.21, 6.63, 12.97], [0.0, 4.42, 12.97], [0.0, 4.42, 16.1], [2.21, 6.63, 16.1], [2.19, 6.62, 19.25], [-0.03, 4.4, 19.25], [0.14, 4.38, 22.43], [2.22, 6.59, 22.34], [-2.21, 2.21, 6.8], [0.0, 8.84, 6.72], [0.0, 8.85, 9.84], [-2.21, 2.21, 9.86], [-2.21, 2.21, 12.97], [0.0, 8.84, 12.97], [0.0, 8.84, 16.1], [-2.21, 2.21, 16.1], [-2.22, 2.19, 19.26], [0.0, 8.86, 19.26], [-0.05, 8.78, 22.46], [-2.32, 2.12, 22.68], [-2.11, 8.21, 45.08], [-5.2, 7.18, 45.07], [-6.97, 6.59, 44.12], [-3.65, 7.7, 44.35], [-3.18, 6.27, 43.37], [-4.13, 9.12, 43.37], [-5.68, 7.02, 42.44], [-1.62, 8.37, 42.45], [-5.85, 8.8, 41.53], [-4.75, 5.49, 41.54], [-3.21, 6.39, 40.59], [-4.07, 9.0, 40.59], [-5.54, 7.07, 39.83], [-1.74, 8.32, 39.83], [-3.64, 7.69, 38.88], [-6.95, 6.59, 38.88], [-4.27, 9.59, 37.94], [-3.01, 5.8, 37.94], [-2.33, 8.13, 37.2], [-4.95, 7.26, 37.21], [-4.74, 5.48, 36.24], [-5.85, 8.8, 36.24], [-4.31, 9.7, 35.28], [-2.97, 5.69, 35.28], [-2.22, 8.17, 34.54], [-5.06, 7.21, 34.54], [-6.95, 6.59, 33.6], [-3.64, 7.69, 33.6], [-3.16, 6.28, 32.65], [-4.12, 9.11, 32.65], [-5.65, 7.02, 31.92], [-1.64, 8.36, 31.92], [-5.85, 8.8, 30.96], [-4.74, 5.48, 30.96], [-3.2, 6.32, 29.95], [-4.05, 8.95, 30.0], [-5.51, 7.03, 29.26], [-1.74, 8.2, 29.2], [-3.62, 7.64, 28.23], [-6.95, 6.59, 28.37], [-4.31, 9.51, 27.42], [-3.12, 5.71, 27.3], [-2.33, 7.93, 26.35], [-5.08, 7.22, 26.62], [-5.15, 5.37, 25.79], [-5.69, 8.91, 25.71], [-4.07, 9.34, 24.67], [-3.71, 5.6, 24.54], [-4.32, 3.79, 45.08], [-2.99, 11.6, 45.07], [-4.76, 11.01, 44.12], [-5.86, 3.28, 44.35], [-0.97, 10.69, 43.37], [-6.34, 4.7, 43.37], [-3.47, 11.44, 42.44], [-3.83, 3.95, 42.45], [-8.06, 4.38, 41.53], [-2.54, 9.91, 41.54], [-1.0, 10.81, 40.59], [-6.28, 4.57, 40.59], [-3.33, 11.49, 39.83], [-3.95, 3.9, 39.83], [-5.85, 3.27, 38.88], [-4.74, 11.01, 38.88], [-6.48, 5.17, 37.94], [-0.8, 10.22, 37.94], [-4.54, 3.71, 37.2], [-2.74, 11.68, 37.21], [-2.53, 9.9, 36.24], [-8.06, 4.38, 36.24], [-6.52, 5.28, 35.28], [-0.76, 10.11, 35.28], [-4.43, 3.75, 34.54], [-2.85, 11.63, 34.54], [-4.74, 11.01, 33.6], [-5.85, 3.27, 33.6], [-0.95, 10.7, 32.65], [-6.33, 4.69, 32.65], [-3.44, 11.44, 31.92], [-3.85, 3.94, 31.92], [-8.06, 4.38, 30.96], [-2.53, 9.9, 30.96], [-0.99, 10.75, 29.99], [-6.28, 4.54, 30.02], [-3.31, 11.44, 29.25], [-3.98, 3.85, 29.2], [-5.85, 3.15, 28.29], [-4.73, 10.97, 28.33], [-6.57, 5.08, 27.49], [-1.0, 10.09, 27.43], [-4.58, 3.53, 26.46], [-2.76, 11.51, 26.51], [-2.2, 9.82, 25.54], [-8.26, 4.25, 25.84], [-6.77, 4.95, 24.72], [-0.32, 10.04, 24.79], [2.31, 6.0, 45.08], [-0.78, 4.97, 45.07], [-2.55, 4.38, 44.12], [0.77, 5.49, 44.35], [1.24, 4.06, 43.37], [0.29, 6.91, 43.37], [-1.26, 4.81, 42.44], [2.8, 6.16, 42.45], [-1.43, 6.59, 41.53], [-0.33, 3.28, 41.54], [1.21, 4.18, 40.59], [0.35, 6.78, 40.59], [-1.12, 4.86, 39.83], [2.68, 6.11, 39.83], [0.78, 5.48, 38.88], [-2.53, 4.38, 38.88], [0.15, 7.38, 37.94], [1.41, 3.59, 37.94], [2.09, 5.92, 37.2], [-0.53, 5.05, 37.21], [-0.32, 3.27, 36.24], [-1.43, 6.59, 36.24], [0.11, 7.49, 35.28], [1.45, 3.48, 35.28], [2.2, 5.96, 34.54], [-0.64, 5.0, 34.54], [-2.53, 4.38, 33.6], [0.78, 5.48, 33.6], [1.26, 4.07, 32.65], [0.3, 6.9, 32.65], [-1.23, 4.81, 31.92], [2.78, 6.15, 31.92], [-1.43, 6.59, 30.96], [-0.32, 3.27, 30.96], [1.21, 4.21, 30.02], [0.34, 6.84, 30.0], [-1.11, 4.89, 29.26], [2.69, 6.13, 29.27], [0.79, 5.6, 28.33], [-2.54, 4.41, 28.34], [0.47, 7.54, 27.46], [1.44, 3.66, 27.49], [2.19, 6.04, 26.54], [-0.49, 5.3, 26.71], [-0.07, 3.48, 25.94], [-1.82, 6.18, 25.29], [-0.1, 7.18, 24.71], [1.45, 3.91, 24.75], [0.1, 1.58, 45.08], [1.43, 9.39, 45.07], [-0.34, 8.8, 44.12], [-1.44, 1.07, 44.35], [3.45, 8.48, 43.37], [-1.92, 2.49, 43.37], [0.95, 9.23, 42.44], [0.59, 1.74, 42.45], [-3.64, 2.17, 41.53], [1.88, 7.7, 41.54], [3.42, 8.6, 40.59], [-1.86, 2.36, 40.59], [1.09, 9.28, 39.83], [0.47, 1.69, 39.83], [-1.43, 1.06, 38.88], [-0.32, 8.8, 38.88], [-2.06, 2.96, 37.94], [3.62, 8.01, 37.94], [-0.12, 1.5, 37.2], [1.68, 9.47, 37.21], [1.89, 7.69, 36.24], [-3.64, 2.17, 36.24], [-2.1, 3.07, 35.28], [3.66, 7.9, 35.28], [-0.01, 1.54, 34.54], [1.57, 9.42, 34.54], [-0.32, 8.8, 33.6], [-1.43, 1.06, 33.6], [3.47, 8.49, 32.65], [-1.91, 2.48, 32.65], [0.98, 9.23, 31.92], [0.57, 1.73, 31.92], [-3.64, 2.17, 30.96], [1.89, 7.69, 30.96], [3.41, 8.63, 30.02], [-1.87, 2.42, 29.98], [1.09, 9.38, 29.26], [0.45, 1.72, 29.27], [-1.44, 1.1, 28.3], [-0.31, 8.8, 28.36], [-2.01, 3.02, 27.36], [3.69, 8.05, 27.49], [-0.1, 1.57, 26.61], [1.76, 9.61, 26.46], [1.6, 7.72, 25.6], [-3.24, 2.39, 25.44], [-1.68, 3.99, 24.88], [3.47, 8.21, 24.72]], "largest_force_eV_per_A": 0.056}, "run_times": ["structure search with the learned potential PET-MAD and D3 (252 atoms): 577 s on 16 vCPUs (Intel Xeon).", "r²SCAN+rVV10 potentials and edges of a bulk crystal in our DFT code, 2 runs (2 to 12 atoms): 7 to 9 s each on 16 vCPUs (Intel Xeon).", "HSE06 band edges of a bulk crystal in our DFT code, 2 runs (2 to 12 atoms): 6 to 13 s each on 16 vCPUs (AMD EPYC).", "r²SCAN+rVV10 relaxation of a slab in our DFT code, 5 runs (60 to 252 atoms): 50 to 1,521 s each on 16 vCPUs (AMD EPYC).", "r²SCAN+rVV10 single point of a slab in our DFT code, 5 runs (60 to 252 atoms): 21 to 325 s each on 16 vCPUs (AMD EPYC, Intel Xeon)."]}